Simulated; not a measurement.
{"material": "amorphous Si₄₄Sr₄₄Al₁₂ oxide", "family": "silicate, aluminate and oxynitride glasses", "design": {"Al": 12, "Mg": 0, "Sr": 44, "La": 0, "Y": 0, "Sc": 0, "Ta": 0, "Ti": 0, "nitrogen": 0}, "nominal_atomic_percent": {"Si": 17.6, "Sr": 17.6, "Al": 4.8, "O": 60.0}, "method": "One small cell of this glass, which a learned potential quenched from the melt. r²SCAN in the DFT code relaxed the atoms without spin, in a cell whose volume the potential had set, and HSE06 was run on the result. A gap lies between a cell's highest filled and lowest empty levels at Γ, so tail and defect states count. The formation energy is from the elements' crystals and O₂ and N₂ molecules, with no correction. The quench is many orders of magnitude faster than any real melt's, and the glass has no hydrogen or pores, so a deposited film may be denser or lighter. This composition may crystallise or unmix when it is really melted.", "check_against_measurements": "None of these values has been checked against measurements.", "atoms_in_the_cell": {"Al": 4, "O": 48, "Si": 14, "Sr": 14}, "shows_crystalline_order": false, "formation_energy_ev_per_atom": -3.163, "r2scan_gap_ev": 4.171, "hse06_gap_ev": 5.209, "relaxation": {"converged": true, "steps": 6, "energy_change_ev": -0.121, "largest_force_left_ev_per_angstrom": 0.046}, "structure_from_the_learned_potential": {"cubic_cell_side_angstrom": 10.651, "positions_angstrom": {"Al": [[3.659, 6.91, 9.747], [3.363, 1.31, 0.191], [9.177, 8.911, 5.499], [3.233, 6.773, 4.795]], "O": [[2.905, 6.773, 0.801], [0.62, 2.655, 8.393], [4.279, 4.54, 1.328], [8.154, 8.954, 4.049], [2.156, 6.007, 9.112], [6.789, 9.56, 8.052], [3.391, 8.376, 8.77], [9.066, 6.93, 2.687], [2.921, 8.484, 4.806], [9.567, 2.321, 5.472], [10.552, 6.899, 10.574], [4.51, 3.986, 6.854], [0.923, 9.569, 8.622], [1.426, 9.427, 2.825], [1.865, 4.87, 2.475], [6.48, 7.57, 2.331], [10.535, 4.231, 3.822], [5.191, 7.609, 0.053], [4.746, 5.832, 8.718], [2.706, 2.683, 10.031], [0.627, 4.356, 10.456], [7.401, 1.511, 8.054], [0.24, 9.068, 5.234], [3.294, 1.125, 1.981], [9.192, 10.628, 10.396], [0.464, 1.828, 0.382], [8.762, 10.294, 6.512], [5.721, 10.539, 2.223], [5.373, 2.281, 3.311], [6.211, 0.348, 5.894], [10.359, 5.547, 8.281], [8.832, 4.81, 5.815], [3.105, 0.089, 7.636], [2.01, 0.32, 4.898], [8.722, 7.446, 6.398], [9.475, 0.92, 2.147], [2.949, 10.381, 10.311], [8.624, 2.652, 0.112], [2.173, 3.264, 4.701], [7.167, 6.499, 4.542], [1.775, 5.819, 5.011], [5.113, 1.702, 0.473], [6.717, 5.655, 7.006], [6.999, 5.585, 0.682], [4.354, 6.544, 6.136], [7.783, 8.171, 0.098], [3.878, 6.342, 3.221], [8.079, 3.562, 3.551]], "Si": [[7.753, 7.524, 3.354], [0.612, 5.829, 9.605], [9.487, 1.345, 0.56], [7.89, 6.131, 5.974], [3.22, 5.602, 1.865], [1.63, 9.458, 4.435], [6.644, 7.185, 0.673], [1.485, 4.543, 4.034], [1.096, 2.87, 9.924], [2.515, 9.768, 8.826], [7.279, 0.186, 7.138], [5.067, 5.462, 7.165], [9.218, 3.658, 4.667], [4.948, 1.302, 2.12]], "Sr": [[8.942, 3.393, 8.062], [6.768, 10.434, 10.303], [9.365, 4.867, 1.418], [4.72, 9.037, 6.802], [10.085, 8.81, 1.465], [0.54, 0.637, 6.862], [5.594, 3.915, 10.118], [5.992, 4.691, 3.046], [9.344, 8.331, 8.805], [4.098, 1.808, 5.635], [1.983, 4.538, 7.191], [7.606, 0.937, 3.82], [1.09, 1.543, 3.015], [3.796, 8.862, 1.896]]}}, "structure_relaxed_by_dft": {"cubic_cell_side_angstrom": 10.651, "positions_angstrom": {"Al": [[3.643, 6.908, 9.742], [3.369, 1.318, 0.2], [9.171, 8.913, 5.482], [3.196, 6.799, 4.792]], "O": [[2.86, 6.811, 0.802], [0.649, 2.627, 8.405], [4.263, 4.588, 1.345], [8.152, 8.947, 4.03], [2.148, 5.989, 9.112], [6.814, 9.539, 8.041], [3.382, 8.375, 8.775], [9.056, 6.9, 2.678], [2.91, 8.513, 4.837], [9.616, 2.391, 5.546], [10.539, 6.865, 10.562], [4.518, 3.981, 6.812], [0.931, 9.588, 8.666], [1.422, 9.448, 2.84], [1.857, 4.888, 2.463], [6.485, 7.552, 2.313], [10.515, 4.243, 3.814], [5.186, 7.556, 0.052], [4.728, 5.831, 8.688], [2.732, 2.7, 10.033], [0.615, 4.325, 10.458], [7.454, 1.468, 8.054], [0.235, 9.087, 5.238], [3.33, 1.089, 1.988], [9.231, 10.598, 10.444], [0.523, 1.775, 0.382], [8.748, 10.319, 6.454], [5.767, 10.547, 2.193], [5.393, 2.275, 3.303], [6.177, 0.362, 5.917], [10.382, 5.498, 8.28], [8.838, 4.854, 5.822], [3.118, 0.078, 7.636], [2.007, 0.333, 4.916], [8.698, 7.472, 6.415], [9.485, 0.986, 2.177], [2.991, 10.379, 10.315], [8.685, 2.628, 0.078], [2.16, 3.269, 4.67], [7.158, 6.506, 4.54], [1.749, 5.828, 4.988], [5.13, 1.727, 0.467], [6.692, 5.673, 6.986], [7.0, 5.559, 0.66], [4.326, 6.543, 6.119], [7.793, 8.145, 0.084], [3.852, 6.378, 3.221], [8.056, 3.549, 3.607]], "Si": [[7.756, 7.516, 3.338], [0.608, 5.798, 9.607], [9.528, 1.332, 0.578], [7.879, 6.156, 5.972], [3.197, 5.648, 1.864], [1.624, 9.478, 4.444], [6.648, 7.164, 0.651], [1.466, 4.552, 4.011], [1.117, 2.849, 9.938], [2.525, 9.773, 8.833], [7.273, 0.164, 7.13], [5.036, 5.463, 7.138], [9.221, 3.687, 4.696], [4.975, 1.295, 2.105]], "Sr": [[8.955, 3.349, 8.091], [6.804, 10.459, 10.286], [9.348, 4.836, 1.415], [4.745, 9.007, 6.84], [10.127, 8.77, 1.439], [0.519, 0.618, 6.894], [5.514, 3.953, 10.12], [5.957, 4.7, 3.081], [9.356, 8.347, 8.812], [4.067, 1.785, 5.65], [1.864, 4.562, 7.157], [7.6, 0.946, 3.843], [1.117, 1.524, 2.997], [3.818, 8.882, 1.878]]}}, "run_times": ["a learned potential's quench at 7 K/ps in LAMMPS, 4 melts to a run, 4 runs (400 atoms): 3,091 to 3,201 s each on 4 vCPUs (AMD EPYC).", "a learned potential's quench of 6 small cells in LAMMPS (80 atoms): 279 s on 4 vCPUs (AMD EPYC).", "r²SCAN relaxation, 6 runs (80 atoms): 18 to 82 s each on 16 vCPUs (AMD EPYC).", "r²SCAN single point, 6 runs (80 atoms): 7 to 15 s each on 16 vCPUs (AMD EPYC, Intel Xeon).", "HSE06 single point, 6 runs (80 atoms): 14 to 30 s each on 16 vCPUs (AMD EPYC, Intel Xeon)."]}